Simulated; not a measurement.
{"formula": "MnPd3Pt2", "space_group": "Cmmm", "property": "magnetocrystalline anisotropy and orbital moments", "method": {"name": "r²SCAN with spin–orbit coupling, in the projected form, by second variation, summed by tetrahedra", "program": "dft", "known_error": "On 20 ferromagnetic metals in our tests, given their measured structures and orders, it had the measured easy direction for 16 and the anisotropy constant within a factor of two for 10, but another order can reverse its sign. r²SCAN has no unique form for spins that can tilt. On 60 random magnets with small cells, in the DFT code but with smearing, older PAW data and coarser k-meshes, the spin–orbit part in its multicollinear form, which we trust less, differed from the projected form's by a median of 21%, and had the other sign for 6. In the projected form, second variation came within 10% of self-consistent runs for 56 of the 58 of those that had both."}, "notes": ["With so heavy an element, second variation can be a third off a self-consistent result.", "The anisotropy is for 0 K, and includes the dipolar energy. We haven't tested the orbital moments against measurements.", "An element's sites are numbered as they come in the structure.", "The remaining notes are on the crystal's structure and ground state.", "r²SCAN can give a metal moments that are too large, or that the real one lacks, and can choose the wrong order."], "structure": {"cell": {"a": 3.877, "b": 11.767, "c": 3.924}, "sites": [["Mn", "2a", 0, 0, 0], ["Pd", "2c", 0.5, 0, 0.5], ["Pd", "4i", 0, 0.3365, 0], ["Pt", "4j", 0, 0.1659, 0.5]], "relaxed_in": "r²SCAN", "starting_structure": "a guess, made by putting other elements into another crystal's structure, and relaxing or resizing it with learned potentials"}, "values": {"anisotropy_constant_MJ_per_m3": 1.11, "anisotropy_energy_meV_per_magnetic_atom": 0.62, "easy_axis": "b", "hard_axis": "c", "direction_is_clear_of_the_k_point_error": true, "orbital_moments_μB": {"spins along b": {"Mn": 0.024, "Pd1": 0.013, "Pd2": -0.003, "Pt": 0.014}, "spins along a": {"Mn": 0.036, "Pd1": 0.015, "Pd2": 0.004, "Pt": -0.002}}}, "ground_state": {"method": "r²SCAN", "program": "dft", "energy_above_hull_meV_per_atom": 8, "magnetic_order": "antiferromagnetic"}, "notes_on_the_results": {"notes": ["In the calculated order, spins are parallel out to 5.52 Å, and opposed in all of the Mn–Mn pairs at 6.19 Å and in all at 7.33 Å. The real crystal's pattern can be another.", "Spin–orbit coupling is added to the collinear state by second variation. In r²SCAN the spin moments within atomic spheres are Mn ±4.13, Pd1 ±0.25, Pd2 ±0.14, Pt ±0.11 μB.", "The easiest direction is b. Spins along a cost 0.62 meV per magnetic atom more, and along c, the hardest, 1.39. The barrier between the first two is K = 1.11 MJ/m³, to within about 0.12 from the k-points and how they are summed.", "In meV per magnetic atom, the energy along a less that along b is made of +0.63 from spin–orbit coupling in second variation with smearing, +0.13 from removing the smearing and −0.14 from the dipolar fields between the atoms (without a sample's shape). Half the change in each element's spin–orbit energy is Mn −0.23, Pd +0.03, Pt +0.44. That splits what two elements cause together equally between them, and would add up to the first part if second order were exact. Here the shares add up to +0.25, which is far from it, so they are at best a rough guide to which element causes the anisotropy.", "Orbital moments are means over a site's atoms, projected on orthogonalised (Löwdin) atomic orbitals, in second variation, and positive where parallel to the atom's spin.", "The dipolar part is summed over the spin density of the run without spin–orbit coupling. It leaves out each atom's field on itself, taking an atom to be all the points that lie nearest to it.", "In its projected form, r²SCAN sees the spin density only along the direction that is being tested, so a tilt of the spins away from that direction has no exchange field.", "The finest k-mesh has 5,400 points. The directions' energies are summed on it by tetrahedra, which have no smearing but converge more slowly with the k-mesh. The density, the spin and orbital moments and the elements' shares have a Gaussian smearing of 0.1 eV. The PAW data and the cutoff, of 627 eV, are the defaults of the DFT code."]}, "run_times": {"this_property": ["r²SCAN single point (12 atoms, 200 k-points, spin-polarised): 22 s on 8 vCPUs (Intel Xeon).", "NumPy and SciPy, dipolar sum over the spin density: 4 s on 8 vCPUs (Intel Xeon).", "r²SCAN single point with force-theorem magnetic anisotropy, continued from the converged state, 2 runs (12 atoms, 200 k-points, spin-polarised): 5.7 min (1,600-point k-mesh for the non-self-consistent bands) and 12 min (5,400-point k-mesh for the non-self-consistent bands) on 8 vCPUs (Intel Xeon).", "Together these used 2.4 vCPU-hours."]}}